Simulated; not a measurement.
{"property": "energy of slip along a plane", "host": "RuGa", "host_structure": "B2", "slip": "slip by [0 0 1] on (1 1 0)", "series": ["The slip by [0 0 1] on (1 1 0) in B2 crystals", "Slip in B2 RuGa"], "definition": "It's the generalised stacking-fault energy: the excess over the perfect crystal, for each unit of area, as the crystal above a plane slips on that below. Its highest value is the unstable fault energy, and isn't a dislocation's Peierls barrier. On the straight path the atoms and the cell relax only along the normal. Its second half mirrors its first. On the free path they also relax sideways, at right angles to the vector. No atom relaxes along the vector, and the plane keeps its smallest cell, so a lower route may exist.", "method": "r²SCAN, with plane waves and PAW, in a leaning periodic cell of 20 atoms with no vacuum, and one slip plane in its 21 Å. The learned potential PET-MAD mapped 121 shifts, up to 1.1 Å to either side of the straight path. Its lowest route gave the free path's starts. The plane waves faded out smoothly about a cutoff of 450 eV, with Gaussian smearing of 0.2 eV, and energies are taken to zero width. It was relaxed on 11×8×2 (generalised) k-points, and its energy is on 19×13×2 (generalised). The DFT code's search for lower electronic states ran on each final structure, and included magnetic ones. PBEsol, RPBE and LDA repeated the highest points as single points on r²SCAN's structures, at 360, 360 and 360 eV. The structures were scaled by 0.997 for PBEsol, 1.017 for RPBE and 0.989 for LDA, which brings the pure host to that functional's own volume. There is no spin–orbit coupling, and no vibration or temperature. Neighbours are listed out to 3.17 Å, or to 1.22 times the nearest one's distance if that is more.", "known_errors": "The energy of slip hasn't been checked against measurements. Cells half as long again moved six curves' tops by 0.3% on average. A search on a wider grid, with about four times the points, found no lower unbroken path for any of 20 curves drawn at random.", "doubts": ["Some of these results are doubtful; see the notes after them."], "geometry_r2SCAN": {"vector_in_the_printed_cells_ang": [-2.999, 0.0, 0.0], "its_length_ang": 2.999, "gap_between_the_atomic_planes_ang": 2.12}, "straight_path": {"highest_energy_mJ_per_m2": {"r2SCAN": 724, "PBEsol": 847, "RPBE": 682, "LDA": 850}, "agreement": "The methods agree on the sign. They span 168, or 22% of their mean size.", "its_share_of_the_vector": 0.5, "steepest_slope_r2SCAN_GPa": 10.15, "curve_r2SCAN": {"share_of_the_vector": [0.1, 0.2, 0.3, 0.4, 0.5], "energy_mJ_per_m2": [175, 466, 655, 711, 724], "restoring_stress_GPa": [9.59, 8.51, 4.21, 1.03, 0.0], "expansion_along_the_normal_ang": [0.05, 0.15, 0.23, 0.28, 0.3], "largest_moment_muB": [0.0, 0.0, 0.0, 0.34, 0.41], "shortest_distance_across_the_plane_ang": ["Ru–Ga 2.49", "Ru–Ga 2.47", "Ru–Ga 2.46", "Ru–Ga 2.46", "Ru–Ga 2.45"]}, "at_the_highest_point_r2SCAN": {"on_the_coarser_mesh_mJ_per_m2": 746, "nearest_inequivalent_atoms": [{"element": "Ru", "height_ang": -3.26, "neighbours_ang": "2 Ga at 2.527, 2 Ga at 2.593, 4 Ga at 2.598, 2 Ru at 2.963, 2 Ru at 2.999, 2 Ru at 3.081", "bader_charge_e": -0.58, "moment_muB": 0.07}, {"element": "Ga", "height_ang": -3.2, "neighbours_ang": "4 Ru at 2.598, 2 Ru at 2.605, 2 Ru at 2.641, 2 Ga at 2.896, 2 Ga at 2.999, 2 Ga at 3.039", "bader_charge_e": 0.55, "moment_muB": -0.0}, {"element": "Ga", "height_ang": -1.23, "neighbours_ang": "1 Ru at 2.452, 2 Ru at 2.527, 4 Ru at 2.605, 2 Ga at 2.896, 2 Ga at 2.999", "bader_charge_e": 0.43, "moment_muB": -0.01}, {"element": "Ru", "height_ang": -1.02, "neighbours_ang": "1 Ga at 2.452, 4 Ga at 2.605, 2 Ga at 2.641, 2 Ru at 2.999, 2 Ru at 3.081", "bader_charge_e": -0.4, "moment_muB": 0.41}, {"element": "Ru", "height_ang": 1.23, "neighbours_ang": "1 Ga at 2.452, 4 Ga at 2.605, 2 Ga at 2.641, 2 Ru at 2.999, 2 Ru at 3.081", "bader_charge_e": -0.4, "moment_muB": 0.41}, {"element": "Ga", "height_ang": 1.43, "neighbours_ang": "1 Ru at 2.452, 2 Ru at 2.527, 4 Ru at 2.605, 2 Ga at 2.896, 2 Ga at 2.999", "bader_charge_e": 0.42, "moment_muB": -0.01}], "cell_ang": [[2.999, 0.0, 0.0], [0.0, 4.241, 0.0], [-1.499, 0.0, 21.51]], "atoms_ang": ["Ru 0.000 2.120 1.050", "Ga 1.499 0.000 1.031", "Ru 0.000 0.000 3.147", "Ga 1.499 2.120 3.179", "Ru 0.000 2.120 5.307", "Ga 1.499 0.000 5.261", "Ru 0.000 0.000 7.376", "Ga 1.499 2.120 7.438", "Ru 0.000 2.120 9.612", "Ga 1.499 0.000 9.410", "Ru 1.499 0.000 11.862", "Ga 0.000 2.120 12.063", "Ru 1.499 2.120 14.097", "Ga 0.000 0.000 14.036", "Ru 1.499 0.000 16.167", "Ga 0.000 2.120 16.213", "Ru 1.499 2.120 18.327", "Ga 0.000 0.000 18.294", "Ru 1.499 0.000 20.424", "Ga 0.000 2.120 20.443"]}}, "free_path": "It leapt 1.3 Å sideways between two points, past a ridge that wasn't calculated, so it gives no barrier.", "perfect_crystal_r2SCAN": {"space_group": "Pm-3m (221)", "unstrained_cell_to_which_the_indices_refer": {"a_ang": 2.999, "b_ang": 2.999, "c_ang": 2.999, "alpha": 90.0, "beta": 90.0, "gamma": 90.0}, "bulk_modulus_at_fixed_shape_and_sites_GPa": 225, "atoms": [{"element": "Ru", "neighbours_ang": "8 Ga at 2.597, 6 Ru at 2.999", "bader_charge_e": -0.55}, {"element": "Ga", "neighbours_ang": "8 Ru at 2.597, 6 Ga at 2.999", "bader_charge_e": 0.55}]}, "notes_on_the_results": {"doubts": ["r²SCAN gave atoms moments of up to 0.41 μB, though the host isn't a magnet. It tends to overstate metals' magnetism."]}, "run_times": ["r²SCAN relaxation of the perfect crystal, in the DFT code (2 atoms): 16 s on 8 vCPUs (AMD EPYC).", "a search of paths of slip on the learned potential PET-MAD (12 atoms): 31 s on 16 vCPUs (AMD EPYC).", "r²SCAN single points of the perfect crystal, in the DFT code (20 atoms): 134 s on 8 vCPUs (AMD EPYC).", "r²SCAN relaxations and single points along a slip, in the DFT code, 3 runs (20 atoms): 1,325 to 5,565 s each on 16 vCPUs (Intel Xeon 6975P-C).", "PBEsol search for the perfect crystal's volume, in the DFT code (2 atoms): 5 s on 8 vCPUs (AMD EPYC).", "PBEsol single points on r²SCAN's structures, in the DFT code (20 atoms): 211 s on 16 vCPUs (AMD EPYC 9755).", "RPBE search for the perfect crystal's volume, in the DFT code (2 atoms): 6 s on 8 vCPUs (AMD EPYC).", "RPBE single points on r²SCAN's structures, in the DFT code (20 atoms): 296 s on 16 vCPUs (Intel Xeon 6975P-C).", "LDA search for the perfect crystal's volume, in the DFT code (2 atoms): 4 s on 8 vCPUs (AMD EPYC).", "LDA single points on r²SCAN's structures, in the DFT code (20 atoms): 224 s on 16 vCPUs (Intel Xeon 6975P-C)."]}